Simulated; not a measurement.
{"property": "segregation of a dopant, solute or vacancy to a planar fault", "host": "InP", "host_structure": "zinc-blende", "fault": "intrinsic stacking fault on (1 1 1)", "guest": "Be on a site of In, at a charge of −1", "series": ["Guests on sites of In at the intrinsic stacking fault on (1 1 1) in zinc-blende InP"], "definition": "A segregation energy is that of the cell with the guest at a site, less that with it at the reference, 13.3 Å from the fault's middle. A negative one means that the fault binds the guest. The cell has a uniform background of opposite charge, and no free carriers. The record is for this charge alone, which needn't be the stable one. The fault is polar: in r²SCAN an electron's potential energy steps by +0.033 eV across it, as the height rises towards the cation face. So a negative guest lies 0.033 eV higher anywhere above the fault, until free carriers screen the step. Its energies are shifted to count from the crystal on the other side, with the repeated cell's own field taken out. Every method takes r²SCAN's step, so they agree more than they otherwise would. ", "method": "r²SCAN in VASP 6.6.1, with plane waves and PAW, in a fixed periodic cell of 192 sites, in which the faults lie 27 Å apart and the guest 14.6 Å from its images. The learned potential PET-MAD, which knows no charge, relaxed 20 starts, with the guest or its neighbours pushed off each site. r²SCAN relaxed every atom, from each ideal site, shaken and without symmetry. It took the PAW files P, In and Be, and our own optimiser moved the atoms. Any Bader charges are critic2's, on VASP's grid, and any moments are within the PAW spheres. The plane waves had a cutoff of 350 eV, with Gaussian smearing of 0.01 eV, and energies are taken to zero width. The k-mesh was 2×2×1, shifted off Γ. Each final structure was run with and without spin, unless it had closed shells and a gap of over 0.4 eV, and the lower state kept. HSE06 and PBEsol repeated the main sites as single points on r²SCAN's structures, at 350 and 350 eV. The structures were scaled by 0.998 for PBEsol, which brings the pure host to that functional's own volume. HSE06 began from r²SCAN's spin, at the one k-point (¼, ¼, ¼) and with a coarser grid for the orbitals, and its energies add r²SCAN's change from those to its own mesh and grid. There is no spin–orbit coupling, and no vibration or temperature. Neighbours are listed out to 3.14 Å, or to 1.22 times the nearest one's distance if that is more. The clean fault's and the perfect crystal's values are from smaller cells, with their own meshes and cutoffs. VASP's warning BRMIX is harmless where it comes from starting a charged cell with neutral atoms' densities.", "known_errors": "No segregation energy has been checked against a measurement. Wider or longer cells moved ten guests' energies by 0.003 eV (3%) on average, and at most by 0.019. A search with about three times the starts, and harder shakes, changed one of 32 cases drawn at random by over 0.01 eV: an interstitial H, by 0.08. None of those guests had a lone pair. Any checks and tests that are quoted were made in another program, our DFT code, on like cells. On 33 cases in semiconductors, the two programs' segregation energies differed on average by 0.005 eV (2%) in r²SCAN and 0.004 (2%) in HSE06, and at most by 0.04 of 1.5 eV.", "segregation_energy_on_the_site_nearest_the_fault's_middle_eV": {"r2SCAN": 0.059, "HSE06": 0.051, "PBEsol": 0.053}, "agreement": "The methods agree on the sign. They span 0.008, or 15% of their mean size.", "lowest_site_near_the_fault": {"height_ang": 3.87, "segregation_energy_eV": {"r2SCAN": 0.035, "HSE06": 0.034, "PBEsol": 0.03}}, "sites": [{"height_ang": 0.43, "segregation_energy_eV": {"r2SCAN": 0.059, "HSE06": 0.051, "PBEsol": 0.053}, "r2SCAN": {"without_the_guest": {"stacking": "hexagonal", "neighbours_ang": "3 P at 2.576, 1 P at 2.581"}, "neighbours_ang": "3 P at 2.266, 1 P at 2.281", "move_off_the_site_ang": 0.0, "bader_charge_e": 1.6, "gap_on_a_mesh_that_misses_the_band_edges_eV": 1.69}}, {"height_ang": -3.01, "segregation_energy_eV": {"r2SCAN": 0.042, "HSE06": 0.035, "PBEsol": 0.041}, "r2SCAN": {"without_the_guest": {"stacking": "hexagonal", "neighbours_ang": "3 P at 2.576, 1 P at 2.581"}, "neighbours_ang": "3 P at 2.266, 1 P at 2.283", "move_off_the_site_ang": 0.0, "bader_charge_e": 1.6, "gap_on_a_mesh_that_misses_the_band_edges_eV": 1.71}}, {"height_ang": 3.87, "segregation_energy_eV": {"r2SCAN": 0.035, "HSE06": 0.034, "PBEsol": 0.03}, "r2SCAN": {"without_the_guest": {"stacking": "cubic", "neighbours_ang": "4 P at 2.574"}, "neighbours_ang": "2 P at 2.263, 2 P at 2.267", "move_off_the_site_ang": 0.0, "bader_charge_e": 1.6, "gap_on_a_mesh_that_misses_the_band_edges_eV": 1.7}}, {"height_ang": 10.73, "segregation_energy_eV": {"r2SCAN": 0.032}, "r2SCAN": {"without_the_guest": {"stacking": "cubic", "neighbours_ang": "4 P at 2.575"}, "neighbours_ang": "2 P at 2.264, 2 P at 2.267", "move_off_the_site_ang": 0.0, "bader_charge_e": 1.6, "gap_on_a_mesh_that_misses_the_band_edges_eV": 1.75}}, {"height_ang": -13.32, "role": "the reference", "stands_at_eV": 0.0, "r2SCAN": {"without_the_guest": {"stacking": "cubic", "neighbours_ang": "4 P at 2.575"}, "neighbours_ang": "4 P at 2.265", "move_off_the_site_ang": 0.0, "bader_charge_e": 1.6, "gap_on_a_mesh_that_misses_the_band_edges_eV": 1.78}}], "clean_fault_r2SCAN": {"energy_mJ_per_m2": 17.8, "expansion_along_the_normal_ang": 0.016, "volume_for_each_site_ang3": 26.3}, "perfect_crystal_r2SCAN": {"space_group": "F-43m (216)", "unstrained_cell_to_which_the_indices_refer": {"a_ang": 5.946, "b_ang": 5.946, "c_ang": 5.946, "alpha": 90.0, "beta": 90.0, "gamma": 90.0}, "bulk_modulus_at_fixed_shape_and_sites_GPa": 70, "unstrained_gap_on_its_own_denser_mesh_eV": 0.94}, "structures_r2SCAN": {"about": "The atoms are those nearest the guest, in Å from it, with z along the fault's normal.", "cell_ang": [[12.614, -7.283, 0.0], [0.0, 14.566, 0.0], [0.0, 0.0, 27.482]], "at_a_height_of_0.43_ang": ["Be 0.000 0.000 0.000", "P -1.851 -1.068 -0.754", "P 0.000 2.137 -0.753", "P 1.851 -1.068 -0.753", "P 0.001 0.001 2.281", "In 2.057 -1.187 -3.324", "In -2.058 -1.187 -3.324", "In 0.000 2.376 -3.324", "In -2.026 -1.169 3.359", "In -2.059 -3.537 -0.015", "In 2.059 -3.537 -0.015", "In 2.034 3.553 -0.015", "In 0.001 2.341 3.359", "In 4.094 -0.014 -0.015", "In 2.028 -1.169 3.359", "In -4.094 -0.014 -0.015", "In -2.034 3.553 -0.015", "P -0.001 0.001 -4.316"], "at_the_reference": ["Be 0.000 0.000 0.000", "P -0.002 0.000 2.263", "P 1.851 1.069 -0.749", "P -0.001 -2.139 -0.749", "P -1.854 1.069 -0.749", "In 2.025 -1.170 3.343", "In -0.002 2.340 3.342", "In 2.062 1.190 -3.314", "In -2.028 -1.170 3.342", "In 0.000 -2.382 -3.314", "In -2.063 1.190 -3.314", "In 2.065 3.537 -0.018", "In 4.095 0.020 -0.018", "In -2.031 -3.557 -0.018", "In 2.030 -3.558 -0.018", "In -4.097 0.020 -0.019", "In -2.067 3.537 -0.019"]}, "run_times": ["r²SCAN relaxation of the perfect crystal, in VASP (2 atoms): 128 s on 16 vCPUs (AMD EPYC).", "r²SCAN relaxation of a fault, with single points of it and of the perfect crystal, in VASP, 2 runs (16 to 28 atoms): 157 to 460 s each on 32 vCPUs (AMD EPYC).", "a search of a guest's sites and forms on the learned potential PET-MAD (192 atoms): 101 s on 16 vCPUs (AMD EPYC).", "r²SCAN runs of the wide cell without a guest, in VASP, 2 runs (192 atoms): 684 to 2,124 s each on 32 vCPUs (AMD EPYC).", "r²SCAN relaxation and single point of a guest at one site, in VASP, 5 runs (192 atoms): 1,706 to 2,610 s each on 32 vCPUs (AMD EPYC).", "HSE06 single points on r²SCAN's structures, in VASP, 4 runs (192 atoms): 2,617 to 3,547 s each on 32 vCPUs (AMD EPYC, Intel Xeon).", "PBEsol search for the perfect crystal's volume, in VASP (2 atoms): 20 s on 16 vCPUs (AMD EPYC).", "PBEsol single points on r²SCAN's structures, in VASP, 4 runs (192 atoms): 263 to 349 s each on 32 vCPUs (AMD EPYC, Intel Xeon)."]}